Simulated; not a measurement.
{"property": "local vibrational modes of a defect", "host": "orthorhombic Si₂N₂O", "formula": "Si2N2O", "defect": "F on a site of O paired with a vacancy of Si", "symbol": "F_O–v_Si", "charge": "-2", "space_group_of_the_host": "Cmc2_1", "series": ["Local modes of F on a site of O paired with another defect, in orthorhombic Si₂N₂O", "Local modes of F_O–v_Si in orthorhombic Si₂N₂O, by charge", "Local modes of F_O–v_Si(-2) across hosts"], "method": "Every value is calculated by DFT, and not measured, in the plane-wave PAW program VASP 6.6.1, and is in the meta-GGA r²SCAN unless it's under another method's name. The cell has 80 sites, on the lattice of r²SCAN in our DFT code, with one mean-value k-point, a cutoff of 500 eV and the PAW files F_GW_new, N_GW_new, O_GW_new and Si. Its charge has a uniform background, and its forces no correction for that. Each run began with a rough one in PBEsol, from neutral atoms, whose mismatch in charge can set off a BRMIX warning there. The form and spin that it starts from were the lowest at this charge in HSE06, in a search of many sites, shapes and spins in our DFT code, on an earlier build, in which this charge is stable for some Fermi levels. That leaves out states whose carrier spreads into the host's bands. Such a search misses a lower form in about 4% of cases. r²SCAN relaxed that start, and moved the light atom (F#1) by ±0.02 Å along three axes. The other force constants began as the perfect supercell's in r²SCAN, with guessed springs for new bonds. Those that a local mode needs were then calculated, by further moves along it, until at least 95% of it lay along calculated moves. That analysis is by our own code. To compare methods, the screened hybrid HSE06 and the GGAs PBEsol and RPBE were each set to relax the defect in that cell, and to move one light atom there along its stiffest axis. All keep that one lattice. Each method's own would change its values. There is no dispersion term, spin–orbit coupling, temperature or zero-point expansion of the lattice.", "lab_check": "For modes of heavier atoms, r²SCAN passed a check against 45 measured lines in semiconductors, with none in an oxide. It found no mode for one. Its harmonic values of the rest were 2.0% off on average and 9% at worst, and its changes between defects in one host were 8% off, with the right sign in 269 of the 270 that were over 3%. HSE06 was about 2% off, and PBEsol and RPBE 3 to 4% too low. Over both H and heavier atoms, 45 isotope shifts were 4.6% off. Most of the measured lines were read in abstracts, reviews and tables, and no mode in a gap of the host's bands was among them.", "known_error": "In 95 defects in oxides, nitrides and other crystals with wide gaps, a cell of about twice this size changed local modes by 0.5% on average and 2.6% at most, but for one that relaxed otherwise. A 2×2×2 k-mesh changed those of about 120 defects by 0.2% on average and 3% at most. Harder PAW files at 950 eV changed 115 defects' modes by 0.5% on average and 7% at most. Moving every atom changed three defects' by at most 0.2%. A mode near a band's edge can count as local in one cell and not in another, and one can be missed if it's weakly localised, above all in a gap, or if it lies mostly on a displaced neighbour. Under 1,000 cm⁻¹ HSE06's values, which come from its forces, are now and then rough. ", "definitions": "A local mode here lies outside the perfect crystal's phonon bands (over 1% above their top, or in a gap and 2.5% clear of them), and has at least 30% of its kinetic energy on the light atoms and their neighbours. The defect's other atoms may have modes of their own, which are given apart, and only where they were calculated and lie over 2% above the bands. The point group is that of the atoms within about 3 Å of the defect, to 0.05 Å. Modes that it makes degenerate are given as one, at their mean, since the cell's shape and its k-points can split them, and can lower the point group too. Wavenumbers are harmonic unless they're called anharmonic, and are for each element's commonest isotope. Whether a mode shows in infrared absorption or Raman scattering isn't calculated. A light atom's force constants and own wavenumbers are with every other atom held, along its three principal axes, and aren't lines of a spectrum. Its quartiles are those of the wavenumbers among which its kinetic energy along that axis is shared once all atoms move. Inside the host's bands these are rough, since they rest mostly on the perfect crystal's force constants, and are no sharp lines. A small v is a vacancy.", "structure_in_r²SCAN": {"shape": "One F lies on a 2-fold site of O, with 1 Si at 1.58 Å. A 4-fold site of Si is empty, 1.79 Å from the F.", "point_group": "C1", "atoms_Å": {"F#1": "0.000 0.000 0.000", "Si#2": "1.498 -0.408 -0.289", "N#3": "-1.984 -0.539 -2.168"}, "largest_force_left_eV/Å": 0.008}, "electrons_in_r²SCAN": {"net_spin_μB": 1, "moments_in_the_atoms'_spheres_μB": {"N#3": 0.53}, "least_gap_within_one_spin_at_the_k_point_eV": 0.48, "energies_of_other_net_spins_above_it_unrelaxed_eV": {"3 μB": 5.22}}, "top_of_the_host's_phonon_bands_in_r²SCAN": "1209 cm⁻¹, from the force constants of a perfect cell of 160 sites. Those lack the long-range field of the longest longitudinal optical waves, which may lie higher, or in a gap. Without that field a gap among the optical bands can also close, and a mode in it then isn't listed.", "local_modes": "In r²SCAN none was found about F#1, whose motion is shared among the host's own modes, or only weakly localised.", "light_atoms_in_r²SCAN": [{"atom": "F#1", "neighbours_Å": {"Si#2": 1.579}, "principal_axes": [{"axis": "-0.96 0.23 0.16", "force_constant_eV/Å²": 36.3, "own_wavenumber_cm⁻¹": 721, "quartiles_cm⁻¹": [270, 890, 910]}, {"axis": "0.28 0.88 0.38", "force_constant_eV/Å²": 3.73, "own_wavenumber_cm⁻¹": 231, "quartiles_cm⁻¹": [150, 180, 250]}, {"axis": "0.05 -0.41 0.91", "force_constant_eV/Å²": 2.71, "own_wavenumber_cm⁻¹": 197, "quartiles_cm⁻¹": [130, 150, 180]}]}], "own_wavenumber_of_F#1_along_its_stiffest_axis": {"by_method_cm⁻¹": {"r²SCAN": 721, "HSE06": 731, "PBEsol": 702, "RPBE": 690}, "methods'_range_as_%_of_their_mean": 5.8}, "bonds_by_method_Å": {"F#1–Si#2": {"r²SCAN": 1.579, "HSE06": 1.575, "PBEsol": 1.589, "RPBE": 1.598}}, "host_crystal": {"primitive_cell_Å": ["0.0000 0.0000 4.8559", "4.4423 2.7505 0.0000", "-4.4423 2.7505 0.0000"], "supercell_matrices": {"80 sites": [[0, 2, 0], [1, -1, -2], [-2, 1, 0]]}}, "run_times": ["r²SCAN relaxation, force constants and local modes, in VASP, in the small cell (79 atoms): 3,292 s on 16 vCPUs (AMD EPYC).", "HSE06 relaxation and displacements, in VASP, in the small cell (79 atoms): 2,682 s on 32 vCPUs (AMD EPYC).", "PBEsol relaxation and displacements, in VASP, in the small cell (79 atoms): 827 s on 16 vCPUs (AMD EPYC).", "RPBE relaxation and displacements, in VASP, in the small cell (79 atoms): 888 s on 16 vCPUs (AMD EPYC).", "r²SCAN single point at another spin, in VASP, in the small cell (79 atoms): 128 s on 16 vCPUs (AMD EPYC)."]}